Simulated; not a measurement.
{"film": "amorphous In–Ga–Zn oxide (In:Ga:Zn = 2:1:1)", "defect": "one F in place of an O", "series": "F atoms in place of O in amorphous In–Ga–Zn oxide (In:Ga:Zn = 2:1:1), from site to site", "method": "Plane-wave PAW DFT in our DFT code, at the one k-point (¼, ¼, ¼) and at the film's own fixed lattice. r²SCAN found the structures, with the middle of a smooth cutoff at 330 eV in the searches and then at 540 eV. HSE06, DD-PBE0 and HISS are single points at those structures, at 510 eV. DD-PBE0 has 1/ε∞ = 0.267 of exact exchange, by the film's calculated ε∞, and HISS is a double range-separated hybrid. An even number of electrons was relaxed without spin, and then tested for a lower magnetic state in r²SCAN, but not in the hybrids. \"HSE06, relaxed\" is no single point, but has each structure converged again in HSE06. At each charge DFT relaxed starting structures about the site. Where a first round of those gave a form of the wanted sort, with an even number of electrons, a learned potential proposed more. The lowest form of that sort was taken, which needn't be the lowest in the cell. Where hops were searched, it then settled, step by step, into any lower minimum that it reaches with its charge kept, either over less than 0.2 eV or, if that minimum is no hop away, by a way no higher than its lowest hop. The film wasn't annealed about it. At +1 it's the ion F⁻ at the chosen O's site, or within 2.5 Å of it. At −1, r²SCAN searched for a form that traps two further electrons on metals, of which one lies within 4.2 Å of that site or of the ion. Where there is none, or the level (+1/−1) lies over the conduction edge, it's a shallow donor as far as this search shows, and any such trap is at most metastable. Its starts had the ion at or beside its site, so that form and level are for an ion that has had no time to diffuse away. Parting into a neutral vacancy and a distant ion is often lower, and is estimated apart, where both were calculated. That adds the vacancy's formation energy to that of the added ion that is its cell's lowest in r²SCAN, with no interaction or barrier. Charge 0 wasn't searched, since all three traps of one electron that we tested gave it to the band in a larger cell. A hop moves the defect by over 1.5 Å, or changes which anions are bonded to each other. It keeps its charge all the way, and in r²SCAN has a barrier back of at least 0.15 eV. Ways on which the charge leaves for a band weren't aimed at, and don't count. A move of under 2.5 Å counts only if the ion both loses a metal and gains one. Changing places with an O was hardly searched. A hop may only cross the void that it's in, and leaving that can take several times as much, so the lowest doesn't show how mobile it is. Its hops were aimed at places between the film's atoms. Most leave its own site vacant, though an O may move in. Those by way of a second vacancy, which may be far lower, weren't searched. A hop's barrier is r²SCAN's highest saddle over the start, with no zero-point energy or correction for images. Where it has several, those within 0.1 eV of that one were tested too, and some lower ones, as where its prefactor is large. Its rate adds the waiting time over any of them that lengthens the wait by a quarter or more in some method. An untested one may still be the slowest. A rate is along that one way, and counts no time in any minimum but the start. A hop's end may fall further. A single hop may be undone, so these aren't the activation energies of diffusion. Climbing-image nudged elastic bands (NEBs) ran towards the likeliest neighbouring minima. A saddle was sought at each hump, and any that converged was relaxed down both sides, until saddles, or NEBs with no hump, joined the two ends, or a few rounds had run. The lowest hops found are given, with each sort of end in turn. Rates are from harmonic transition-state theory with quantum modes and no thermal expansion, times Skodje and Truhlar's tunnelling factor for a parabolic barrier. A prefactor is one saddle's rate divided by exp(−barrier/kT), so it includes the zero-point energy, which the barrier leaves out. Every method's rate has r²SCAN's prefactor, in which any other mode within 15 cm⁻¹ of zero counts as 15. The modes are the whole cell's, at the lower cutoff. Structures and charges are r²SCAN's. A way that was still unjoined after a few rounds of NEBs was dropped, unless those put it under every joined hop, in which case more were run. In, Ga and Zn count as bonded to O, F or N within 2.65, 2.35 and 2.5 Å, and to Cl within 0.35 more. Two anions are bonded within 2.1 Å, or 2.3 with Cl. A metal's count of O leaves out an added O₂. Its bond to O is broken or made if it passes that length by 0.15 Å on both sides.", "film's_making": "The film is modelled by 8 cubic, periodic and stoichiometric cells of 171 atoms, with no surface and no hydrogen of their own. A learned potential cooled each from a melt, at 10 K/ps from 1,900 to 700 K, at no pressure. r²SCAN relaxed the cells to zero pressure, though a cube keeps a shear stress of about 1 GPa, and aged them: it put a vacancy (neutral, and +2) or a proton at each O, or a hydride beside each metal atom, relaxed, undid that and relaxed again, and kept any form that was over 0.04 eV lower with no O–O or metal–metal bond. A wider search can still find lower ones. A sputtered or ALD film isn't made so, and its structure may differ.", "known_errors": "At 14 sites of seven such defects in two compositions, r²SCAN's search was repeated with about twice the starts and paths. Two, of F and Cl in an O's place, found lower starts and hadn't ended. Of the others' 14 lowest barriers, eight stayed within 0.05 eV, and six fell, by 3 to 23%, so a lower hop is often missed. Converged again in cells four times as large, in r²SCAN at the lower cutoff, 13 barriers moved by 0.06 eV (root mean square; 4% of their mean), and one of them by about 20%. Another, which moves 26 atoms, didn't converge there. At the same structures, 94 r²SCAN barriers, none of them O₂'s, differed in VASP by 0.05 eV (root mean square; 4% of their mean), and the oxide ion's by 9%. Against the RPA at the same structures, 131 barriers of F, Cl, N₂ and the oxide ion differed by 8% in r²SCAN, 4% in HSE06, 5% in DD-PBE0 and 14% in HISS (root mean squares, over their mean of 1.3 eV). These defects' prefactors weren't tested, and nor was the harmonic approximation.", "lab_check": "We know of no measured barrier or rate that is surely this defect's, so these values are unchecked.", "cell": {"atoms": "In36 Ga18 Zn18 O99", "side_Å": 12.94, "film's_density_g/cm³": 6.1}, "site": "cell 8, site 147 (InGa2Zn), an O that was chosen at random, apart from its cell's others", "charges": [{"charge": "+1", "start": {"it_is": "a fluoride ion", "its_anions": [{"atom": "F", "its_metals_(and_how_many_O_each_has)": "Ga at 1.96 Å (4 O), Zn at 2.11 Å (3 O), In at 2.18 Å (5 O)", "Bader_charge_e": -0.79}]}, "search": "36 relaxations at neighbouring places, 38 NEBs and 34 saddles, some of which may be the same", "hops": [{"hop": "F moves to another place", "its_move_Å": 3.13, "its_metals": {"kept": "In", "lost": "GaZn", "gained": "In2"}, "from_its_site_at_the_start_and_the_end_Å": [0.3, 3.1], "an_O_ends_within_1_Å_of_where_it_was": true, "saddles_on_the_way": 4, "film's_change": {"furthest_move": "F by 3.13 Å", "move_over_0.5_Å": "1 F, 12 O, 4 Ga, 6 Zn and 3 In", "bonds_broken": "5 In–O, 4 Ga–O and 7 Zn–O", "bonds_made": "6 In–O, 3 Ga–O and 8 Zn–O"}, "saddle": {"its_unstable_mode_moves_most": "F", "its_anions": [{"atom": "F", "its_metals_(and_how_many_O_each_has)": "Zn at 2.08 Å (3 O), In at 2.12 Å (5 O), In at 2.58 Å (5 O)", "Bader_charge_e": -0.8}], "atoms_within_3.5_Å_of_the_moving_F_xyz": "F 0.00 0.00 0.00; Zn -0.86 -0.96 1.63; In 1.81 0.49 -0.99; O -2.33 -0.38 0.62; O 2.27 -1.14 0.37; O -0.63 2.47 0.34; In -1.42 -0.79 -2.01; O 0.61 -0.38 -2.53; O -0.40 -2.57 -0.93; Ga 2.02 -0.19 1.93; O 0.40 -0.10 2.80; Ga 1.23 -2.68 0.11; O 2.41 1.42 1.00; In -2.58 1.70 0.47; O -0.22 -2.81 1.60; O 1.48 2.28 -2.03", "imaginary_wavenumber_cm⁻¹": 86}, "end": {"it_is": "a fluoride ion", "its_anions": [{"atom": "F", "its_metals_(and_how_many_O_each_has)": "In at 2.08 Å (5 O), In at 2.23 Å (5 O), In at 2.44 Å (6 O)", "Bader_charge_e": -0.79}]}, "end_over_the_start_eV": {"r²SCAN": 0.22, "HSE06": 0.14, "DD-PBE0": 0.13, "HISS": 0.01, "HSE06, relaxed": 0.14}, "barrier_eV": {"r²SCAN": 1.03, "HSE06": 1.02, "DD-PBE0": 1.02, "HISS": 0.98, "HSE06, relaxed": 1.01}, "barrier's_range_across_methods": {"eV": 0.05, "percent_of_their_mean": 5}, "zero-point_change_eV": 0.0, "rates": {"100 °C": {"prefactor_THz": 59.0, "log10_of_the_rate_per_second": {"r²SCAN": -0.2, "HSE06": 0.0, "DD-PBE0": 0.0, "HISS": 0.5, "HSE06, relaxed": 0.1}, "range_in_decades": 0.7}, "250 °C": {"prefactor_THz": 69.0, "log10_of_the_rate_per_second": {"r²SCAN": 3.9, "HSE06": 4.0, "DD-PBE0": 4.0, "HISS": 4.4, "HSE06, relaxed": 4.1}, "range_in_decades": 0.5}, "400 °C": {"prefactor_THz": 75.0, "log10_of_the_rate_per_second": {"r²SCAN": 6.1, "HSE06": 6.2, "DD-PBE0": 6.3, "HISS": 6.5, "HSE06, relaxed": 6.3}, "range_in_decades": 0.4}}, "notes": ["Much of the cell rearranges on the way, so its barrier and prefactor may depend strongly on the cell's size."]}], "barriers_of_the_other_hops_that_were_found,_in_r²SCAN_at_the_lower_cutoff_eV": [1.41, 2.01], "notes": ["While its hops were searched, it settled 0.16 eV under the first search's lowest form, in r²SCAN, and they start from there.", "r²SCAN's search also met a minimum 0.25 eV under the start, with the defect 4.5 Å away and 17 of the atoms moved by over 0.5 Å. That may be a gain of the film's own."]}], "note_on_the_runs": "A run of rough relaxations has up to four, with the time of all and the steps of the longest.", "run_times": ["rough r²SCAN relaxations of a search, in our DFT code, 10 runs (171 atoms): 370 to 2,735 s each on 4 vCPUs (AMD EPYC, Intel Xeon).", "rough r²SCAN bands, with their saddles and descents, in our DFT code, 38 runs (171 atoms): 402 to 7,125 s each on 4 vCPUs (AMD EPYC, Intel Xeon).", "r²SCAN saddle search and single point, in our DFT code (171 atoms): 694 s on 8 vCPUs (Intel Xeon).", "single points in HSE06, DD-PBE0, HISS, with the search for lower states, in our DFT code, 2 runs (171 atoms): 42 to 45 s each on one H100.", "HSE06 saddle search and single point, in our DFT code (171 atoms): 36 s on one H100.", "r²SCAN relaxation and single point, in our DFT code (171 atoms): 560 s on 8 vCPUs (Intel Xeon).", "HSE06 relaxation and single point, in our DFT code (171 atoms): 25 s on one H100.", "the whole cell's rough r²SCAN force constants, by finite differences, in our DFT code, 2 runs (171 atoms): 238 to 263 s each on one H100."]}